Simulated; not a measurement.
{"formula": "SrTeS3", "space_group": "P2_12_12_1", "property": "orbital make-up of the electronic states", "method": {"name": "r²SCAN+rVV10, with Löwdin's projections of the states", "program": "our DFT code", "known_error": "In our tests on 61 crystals, our DFT code and VASP agreed within 0.05 eV on a centre and 1 point on a share nine times in ten, but another choice of orbitals often changes a share by 10 to 60% of itself, and typically moves a centre by 0.1 eV, or by 0.3 for an early metal's d and 0.7 for a metal's p."}, "notes": ["Our DFT code projects the states on free atoms' orbitals, made orthogonal by Löwdin's method, and our own script averages over energy, so counts and shares are approximate.", "A shell's centre is the mean energy of the middle 80% of its filled states, over all its element's atoms, and its marks are the means around their 10% and 90% points. Its count includes its share of the bonds, so a formally empty shell has one too.", "Energies are from the valence-band top, and states are counted down to −17 eV. A shell may have gaps between its marks, so its centre is a mean and needn't be a level. Weight in a distant band can pull a mark far out, and the centre too.", "The shares of the highest filled and the lowest empty state are means over any states that are degenerate with them. Those within 0.3 eV can differ, since a flatter band nearby can outweigh that state.", "The rest of the states lies in shells that aren't named, such as most elements' outer s, or in no orbital, as between the atoms. Most metals' empty p shells aren't projected on, so their neighbours' counts and shares take in part of that weight.", "The empty d shell of Sr is projected on for the shares, and not for the counts.", "The d shell of Sr is wide enough to take in part of the neighbours' states, so its weight in the filled states can be too high.", "These states are calculated without spin–orbit coupling, which would split Te 5p.", "The remaining notes are on the crystal's structure and ground state.", "The gap in r²SCAN+rVV10 is typically 20 to 30% too narrow, by our tests."], "caution": "The crystal's structure or ground state is in some doubt; see the notes after the results.", "values": {"filled_shells": {"Te 5s": {"electrons_per_atom": 1.8, "centre_eV": -11.74, "lower_mark_eV": -14.9, "upper_mark_eV": -4.2}, "Te 5p": {"electrons_per_atom": 3.1, "centre_eV": null, "lower_mark_eV": null, "upper_mark_eV": -2.1}, "S 3p": {"electrons_per_atom": 4.8, "centre_eV": -2.34, "lower_mark_eV": -5.1, "upper_mark_eV": -0.8}}, "shares_within_0.3_eV_of_the_valence_band_top_percent": {"S 3p": 80, "Te 5p": 8, "Te 5s": 6, "Sr 4d": 2, "the rest": 3}, "shares_within_0.3_eV_of_the_conduction_band_bottom_percent": {"Te 5p": 46, "S 3p": 31, "Sr 4d": 8, "Te 5s": 1, "the rest": 15}, "shares_of_the_highest_filled_state_percent": {"S 3p": 79, "Te 5p": 10, "Te 5s": 8, "Sr 4d": 1, "the rest": 3}, "shares_of_the_lowest_empty_state_percent": {"Te 5p": 46, "S 3p": 27, "Sr 4d": 11, "the rest": 16}}, "structure": {"cell": {"a": 4.271, "b": 8.147, "c": 14.368}, "sites": [["Sr", "4a", 0.0148, 0.1566, 0.1652], ["Te", "4a", 0.1091, 0.4051, 0.5741], ["S", "4a", 0.0094, 0.7787, 0.1377], ["S", "4a", 0.0178, 0.56, 0.7137], ["S", "4a", 0.0402, 0.4037, 1.0001]], "relaxed_in": "r²SCAN+rVV10", "starting_structure": "a guess, made by putting other elements into another crystal's structure, and relaxing or resizing it with learned potentials"}, "ground_state": {"method": "r²SCAN+rVV10", "program": "our DFT code", "energy_above_hull_meV_per_atom": 0, "magnetic_order": "none"}, "notes_on_the_results": {"notes": ["Part of Te 5p lies far down, among the s bands, which pull its lower mark down to −12.2 eV, and can pull its centre too, which comes out at −5.22 eV, so neither is given as a value.", "The remaining notes are on the crystal's structure and ground state.", "Only estimates put some other structures of this formula higher, so one may still be lower. They rest partly on a stored DFT result in our DFT code's r²SCAN, shifted by a fit to the scale of our DFT code's r²SCAN+rVV10, and partly on a structure that a learned potential relaxed, and DFT didn't."]}, "run_times": {"this_property": ["Our DFT code, r²SCAN+rVV10 single point with density of states, 2 runs (20 atoms, 54 k-points, 364-point k-mesh for the density of states): 71 to 86 s each on 16 vCPUs (AMD EPYC).", "Of these, the runs added for the analysis of the shells (methods run: r²SCAN+rVV10) used 19 vCPU-minutes.", "Of these, the runs added for the analysis of the band edges (methods run: r²SCAN+rVV10) used 23 vCPU-minutes.", "A calculation may also rest on runs that weren't added for it."]}}